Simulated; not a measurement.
{"material": "P-42₁c Pd₄Se(001) on I-42d CaGeN₂(110)", "family": "metals on semiconductors and insulators", "design": {"substrate": "CaGeN2", "film": "Pd4Se", "fit": 1}, "method": "One abrupt interface between two stoichiometric slabs in vacuum, at 0 K, with the film strained to the substrate. Indices are on the axes of each space group's standard setting. Each crystal was relaxed beforehand in r²SCAN+rVV10 in VASP. The learned potential PET-MAD ranked its faces and endings, and with D3 chose the arrangement, and but for magnetic metals and some other magnets set the film's thinning and inner displacements and each slab's far face, which DFT holds as they are. r²SCAN+rVV10 in our DFT code (PAW, 480 eV, dipole correction) relaxed up to 6 Å on each side of the interface, and the same atoms of each slab alone, for up to three pairs of endings. The values are those of the pair with the highest work of separation less the cost of its two cuts, which is the potential's less what the bare slabs gain in DFT. Band edges are those of the unstrained bulk crystals in HSE06, plus any spin–orbit shift from r²SCAN in VASP, lined up by the atoms' potentials in each slab's middle, and followed to the interface along any field there.", "check_against_measurements": {"summary": "The barriers were compared with published measurements on 249 pairs, whatever face was measured and with a pair's two barriers related by its measured gap, and were 0.45 eV off for electrons and 0.53 for holes (root mean square), with the largest misses on wide gaps. Their differences between two substrates under one metal beat predicting none, though for electrons only narrowly without the gaps of over 5 eV, but those between two metals on one substrate didn't: they were 0.44 eV off against 0.38, though 70% of those measured at 0.2 eV or more had the right sign. The works were compared with those of 62 pairs, mostly from liquid drops on ceramics or glass and then raised by 28% (the median by which the solid metals' calculated surface energies exceed their liquids' measured surface tensions), and were 0.76 J/m² too high on average, most of all on nitrides, SiC and diamond, and their differences were worse than predicting none (1.04 against 0.54 J/m²). The dipole is unchecked. Where two metals' barriers were calculated to differ by 0.65 eV or more, the measured difference was typically a third of that, so a ranking of metals is the calculation's, and may not hold in real contacts. The 25 electron barriers that were calculated at 0.6 eV or less, with 1.5 eV or more for holes, were 0.5 eV too low on average. About a fifth of the library was added after this comparison: most of its magnets, ordered alloys and semimetals, every crystal of over 24 atoms, and those with Pr, Nd or a noble gas. Eleven electron barriers with those metals, seven of them Cr's, were then 0.77 eV off, or 0.43 without Cr on BN, which was 2.2 eV too low. Three more were stopped unfinished.", "properties": {"electron barrier": {"bar": "missed, with an error in a change of substrate of 0.63 eV, against a bar of 0.40 and 1.31 for predicting no change", "least_change_taken_as_resolved": "0.65 eV"}, "hole barrier": {"bar": "missed, with an error in a change of substrate of 0.80 eV, against a bar of 0.40 and 1.71 for predicting no change", "least_change_taken_as_resolved": "0.8 eV"}}, "failed": {"a barrier's change between two metals on one substrate": "an error of 0.44 eV, against a bar of 0.40 and 0.38 for predicting no change", "work of separation": "an error in a change of 1.04 J/m², against a bar of 0.45 and 0.54 for predicting no change"}}, "known_limit": "Against measurements of liquid metals on crystals with a gap, this method's works of separation did worse than predicting no change. They are those of ideal, clean faces, and can be many times the measured ones, above all on diamond, SiC and nitrides.", "warnings": ["Nothing tests how far the two crystals would react in time, or whether this interface could be grown. Other faces, endings or oxygen contents can give very different values."], "substrate": {"formula": "CaGeN2", "space_group": "I-42d", "lattice_lengths_A": [5.435, 5.435, 7.067], "face": "(110)", "cells_in_the_ending": 1, "outer_planes_before_relaxing": "N, CaGe at 0.3 Å, N at 0.6 Å, N at 1.9 Å", "on_the_relaxed_bare_face": "each element's outermost atom lies at a depth of 0.0 Å for N, 0.1 Å for Ca and 0.6 Å for Ge", "hse06_gap_eV": 4.01, "r2scan_rvv10_gap_without_spin_orbit_coupling_eV": 3.28, "spin_orbit_coupling_included": true, "bare_ionisation_energy_eV": 5.05, "bare_electron_affinity_eV": 1.04}, "film": {"formula": "Pd4Se", "space_group": "P-42_1c", "lattice_lengths_A": [5.255, 5.255, 5.677], "face": "(001)", "cells_in_the_ending": 1, "outer_planes_before_relaxing": "Pd₂, Pd₂ at 1.1 Å, Se at 2.0 Å, Pd₂ at 2.8 Å", "on_the_relaxed_bare_face": "each element's outermost atom lies at a depth of 0.0 Å for Pd and 1.7 Å for Se", "note": "The lattice lengths are the unstrained crystal's, and the bare levels the strained film's.", "bare_work_function_eV": 4.8}, "fit": "1 cell of Pd₄Se(001) on 1 of CaGeN₂(110), with [100] along [1-1-1], in 27.2 Å² and 65 atoms; the film is strained by +3.4% and −4.9% in the plane and +1.7% along its normal", "values": {"electron_barrier_eV": 2.62, "hole_barrier_eV": 1.39, "work_of_separation_J_per_m2": 2.48, "shortest_distance_across_A": 2.12, "interface_dipole_eV": 1.14}, "standard_errors": {}, "definitions": {"electron_barrier_eV": "The substrate's conduction edge less the Fermi level.", "hole_barrier_eV": "The Fermi level less the substrate's valence edge.", "work_of_separation_J_per_m2": "The energy to part the interface into two relaxed slabs, with the film still strained.", "shortest_distance_across_A": "The shortest distance between an atom of the substrate and one of the film.", "interface_dipole_eV": "How far joining raises the film's levels against the substrate's, from where a common vacuum level puts them."}, "search": ["the learned potential PET-MAD, with D3's dispersion, relaxed 48 placings of 3 pairs of endings, and has a work of separation of 2.54 J/m² for this one", "CaGeN₂ ends, before relaxing and in one cell of its face, in N, CaGe at 0.3 Å, N at 0.6 Å, N at 1.9 Å", "Pd₄Se ends, before relaxing and in one cell of its face, in Pd₂, Pd₂ at 1.1 Å, Se at 2.0 Å, Pd₂ at 2.8 Å"], "other_endings": ["in the same DFT with Pd₄Se ending in Pd₂, Se at 0.9 Å, Pd₂ at 1.8 Å, Pd₂ at 2.8 Å, which ranks 0.36 J/m² behind: electron barrier 2.95 eV, hole barrier 1.06 eV, dipole +0.90 eV and work of separation 2.13 J/m², with a bare work function of 4.89 eV for Pd₄Se and Pd–N nearest across (its joined cell's furthest atom, of Ca, moved 0.26 Å)", "in the same DFT with Pd₄Se ending in Se, Pd₂ at 0.9 Å, Pd₂ at 2.0 Å, Se at 2.8 Å, which ranks 1.10 J/m² behind: electron barrier 2.96 eV, hole barrier 1.05 eV, dipole +1.18 eV and work of separation 1.36 J/m², with a bare work function of 5.18 eV for Pd₄Se and Pd–N nearest across (its joined cell's furthest atom, of Se, moved 0.86 Å)"], "bonding": "shortest distance across 2.12 Å (Pd–N, the film's atom first); contacts within 1.17 times their covalent radii and 0.7 Å of both atoms' shortest: Pd–N 11.0 per nm² at 2.12–2.24 Å, Pd–Ge 7.4 per nm² at 2.45–2.65 Å, Pd–Ca 3.7 per nm² at 2.87 Å", "structure": {"cell_A": [[5.221, 0.0, 0.0], [-0.438, 5.202, 0.0], [0.0, 0.0, 46.08]], "symbols": "N Ca Ge N N Ca Ge N N Ca Ge N N Ca Ge N N Ca Ge N N Ca Ge N N Ca Ge N N Ca Ge N N Ca Ge N N Ca Ge N Se Pd Pd Pd Pd Se Pd Pd Pd Pd Se Pd Pd Pd Pd Se Pd Pd Pd Pd Se Pd Pd Pd Pd", "substrate_atoms": 40, "positions_from_the_learned_potential_A": [[4.01, 5.14, 6.66], [4.88, 2.44, 6.79], [2.84, 0.15, 7.3], [1.86, 1.7, 7.39], [1.84, 4.33, 8.69], [0.13, 0.06, 8.89], [2.38, 2.59, 8.95], [4.18, 2.17, 9.19], [1.56, 2.14, 10.55], [2.66, 0.02, 10.87], [5.0, 2.61, 10.82], [4.42, 4.35, 11.13], [4.63, 1.74, 12.44], [2.39, 2.6, 12.75], [-0.0, 0.0, 12.75], [1.35, 4.76, 13.05], [3.96, 4.76, 14.36], [5.0, 2.6, 14.67], [2.61, -0.0, 14.67], [2.02, 1.74, 14.97], [1.8, 4.35, 16.29], [-0.0, 0.0, 16.59], [2.39, 2.6, 16.59], [4.18, 2.16, 16.89], [1.57, 2.16, 18.21], [2.61, 0.0, 18.51], [-0.22, 2.6, 18.51], [4.41, 4.35, 18.82], [4.63, 1.74, 20.12], [2.43, 2.64, 20.41], [4.78, 5.2, 20.44], [1.34, 4.76, 20.72], [3.95, 4.75, 22.05], [-0.2, 2.56, 22.39], [2.6, 0.0, 22.31], [2.13, 1.77, 22.56], [1.71, 4.31, 23.9], [4.44, 4.96, 24.44], [2.36, 2.58, 24.2], [4.17, 2.45, 24.59], [1.65, 0.98, 39.42], [4.61, 5.03, 38.39], [3.48, 2.12, 38.39], [0.81, 2.38, 37.53], [2.05, 4.77, 37.54], [4.04, 3.58, 36.52], [2.96, 1.62, 35.63], [0.35, 0.33, 35.63], [2.59, 4.27, 34.57], [0.28, 2.89, 34.58], [1.65, 0.98, 33.67], [4.59, 4.95, 32.77], [3.5, 2.21, 32.78], [0.84, 2.37, 31.69], [2.03, 4.79, 31.69], [4.01, 3.56, 30.77], [2.99, 1.55, 29.89], [0.36, 0.31, 29.98], [2.38, 4.14, 28.87], [-0.01, 2.87, 28.66], [1.63, 1.06, 27.93], [4.71, 0.01, 27.32], [3.22, 2.49, 26.68], [0.61, 2.29, 25.88], [1.73, 4.98, 26.0]], "relaxed_positions_A": [[4.01, 5.14, 6.66], [4.88, 2.44, 6.79], [2.84, 0.15, 7.3], [1.86, 1.7, 7.39], [1.84, 4.33, 8.69], [0.13, 0.06, 8.89], [2.38, 2.59, 8.95], [4.18, 2.17, 9.19], [1.56, 2.14, 10.55], [2.66, 0.02, 10.87], [5.0, 2.61, 10.82], [4.42, 4.35, 11.13], [4.63, 1.74, 12.44], [2.39, 2.6, 12.75], [0.0, 0.0, 12.75], [1.35, 4.76, 13.05], [3.96, 4.76, 14.36], [5.0, 2.6, 14.67], [2.61, 0.0, 14.67], [2.02, 1.74, 14.97], [1.8, 4.35, 16.29], [0.0, 0.0, 16.59], [2.39, 2.6, 16.59], [4.18, 2.16, 16.89], [1.57, 2.16, 18.21], [2.61, 0.0, 18.51], [-0.22, 2.6, 18.51], [4.41, 4.35, 18.82], [4.64, 1.74, 20.13], [2.43, 2.63, 20.4], [4.78, 5.2, 20.44], [1.34, 4.75, 20.71], [3.96, 4.75, 22.06], [-0.21, 2.56, 22.4], [2.6, -0.0, 22.31], [2.14, 1.77, 22.56], [1.69, 4.3, 23.89], [4.48, 4.96, 24.44], [2.37, 2.59, 24.19], [4.18, 2.51, 24.64], [1.63, 1.01, 39.42], [4.59, 5.07, 38.4], [3.46, 2.15, 38.39], [0.79, 2.42, 37.54], [2.03, 4.8, 37.54], [4.02, 3.62, 36.52], [2.94, 1.65, 35.63], [0.33, 0.36, 35.64], [2.58, 4.3, 34.57], [0.26, 2.92, 34.58], [1.63, 1.01, 33.67], [4.57, 4.98, 32.77], [3.48, 2.24, 32.78], [0.82, 2.41, 31.69], [2.02, 4.83, 31.69], [4.0, 3.6, 30.77], [2.96, 1.61, 29.89], [0.34, 0.34, 29.97], [2.4, 4.17, 28.87], [0.02, 2.9, 28.68], [1.65, 1.05, 27.93], [4.75, -0.02, 27.3], [3.28, 2.43, 26.68], [0.65, 2.25, 25.9], [1.77, 4.96, 25.98]], "largest_force_eV_per_A": 0.032}, "run_times": ["structure search with the learned potential PET-MAD and D3 (65 atoms): 171 s on 16 vCPUs (AMD EPYC).", "r²SCAN+rVV10 potentials and edges of a bulk crystal in our DFT code (8 atoms): 5 s on 16 vCPUs (AMD EPYC).", "HSE06 band edges of a bulk crystal in our DFT code (8 atoms): 9 s on 16 vCPUs (Intel Xeon).", "r²SCAN+rVV10 relaxation of a slab in our DFT code, 7 runs (25 to 65 atoms): 56 to 261 s each on 16 vCPUs (AMD EPYC).", "r²SCAN+rVV10 single point of a slab in our DFT code, 7 runs (25 to 65 atoms): 24 to 189 s each on 16 vCPUs (AMD EPYC, Intel Xeon)."]}